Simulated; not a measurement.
{"formula": "La13Gd3O24", "space_group": "P1", "property": "Bader charges", "method": {"name": "r²SCAN, with Bader's analysis of the density", "program": "our DFT code", "known_error": "In our tests on over 100 crystals, our DFT code's and VASP's mean charges of an element differed by 0.01 e in the median, and by about 0.3 e at most, in perchlorates, where our DFT code's match a calculation with all the electrons."}, "notes": ["A Bader charge is not an oxidation state: in a salt it's usually smaller, and in an alloy it also counts how the atoms share the space.", "Our own script averages the atoms' charges, and gives any maximum of the density on a bond between two like atoms of a non-metal or metalloid to those atoms.", "The remaining notes are on the crystal's structure and ground state.", "The gap in r²SCAN is typically 20 to 30% too narrow, by our tests.", "r²SCAN can choose the wrong magnetic order, or give one to a crystal that really has none."], "caution": "The crystal's structure or ground state is in some doubt; see the notes after the results.", "structure": {"cell": {"a": 9.745, "b": 9.745, "c": 9.749, "alpha": 109.39, "beta": 109.36, "gamma": 109.35}, "sites": [["La", "1a", 0, 0, 0], ["La", "1a", 0.0005, 0.5007, 0.4927], ["La", "1a", 0.2488, 0.7742, 0.0276], ["La", "1a", 0.2489, 0.2748, 0.5248], ["La", "1a", 0.2789, 0.0292, 0.8045], ["La", "1a", 0.4693, 0.7459, 0.7748], ["La", "1a", 0.4973, 0.0503, 0.551], ["La", "1a", 0.5256, 0.3094, 0.2746], ["La", "1a", 0.7203, 0.5273, 0.7506], ["La", "1a", 0.7492, 0.776, 0.5222], ["La", "1a", 0.7522, 0.2866, 0.0269], ["La", "1a", 0.7782, 0.0241, 0.3004], ["La", "1a", 0.9761, 0.2516, 0.7779], ["Gd", "1a", 0.0293, 0.8047, 0.2744], ["Gd", "1a", 0.2201, 0.5291, 0.2443], ["Gd", "1a", 0.5002, 0.5598, 0.0589], ["O", "1a", 0.0102, 0.0403, 0.2595], ["O", "1a", 0.0168, 0.0185, 0.7565], ["O", "1a", 0.0198, 0.2902, 0.5615], ["O", "1a", 0.2115, 0.7495, 0.7576], ["O", "1a", 0.2297, 0.509, 0.9939], ["O", "1a", 0.2297, 0.0236, 0.5431], ["O", "1a", 0.2631, 0.5182, 0.4894], ["O", "1a", 0.2766, 0.0447, 0.0642], ["O", "1a", 0.282, 0.7966, 0.2931], ["O", "1a", 0.4762, 0.5417, 0.2919], ["O", "1a", 0.4799, 0.2653, 0.489], ["O", "1a", 0.4875, 0.5051, 0.8005], ["O", "1a", 0.5063, 0.3136, 0.0145], ["O", "1a", 0.5165, 0.8081, 0.0539], ["O", "1a", 0.5218, 0.0123, 0.788], ["O", "1a", 0.7129, 0.0063, 0.5111], ["O", "1a", 0.7232, 0.7881, 0.768], ["O", "1a", 0.7372, 0.2401, 0.2523], ["O", "1a", 0.762, 0.313, 0.7924], ["O", "1a", 0.7763, 0.7546, 0.2736], ["O", "1a", 0.7856, 0.5458, 0.5358], ["O", "1a", 0.9806, 0.7382, 0.0068], ["O", "1a", 0.9862, 0.5534, 0.2656], ["O", "1a", 1.0008, 0.2607, 0.0472]], "relaxed_in": "r²SCAN", "starting_structure": "a guess, made by putting other elements into another crystal's structure, and relaxing or resizing it with learned potentials"}, "values": {"mean_charges_e": {"La": 2.1, "Gd": 2.12, "O": -1.4}, "mean_basin_volumes_Å3": {"La": 20.0, "Gd": 15.9, "O": 17.0}}, "ground_state": {"method": "r²SCAN", "program": "our DFT code", "energy_above_hull_meV_per_atom": 10, "magnetic_order": "ferrimagnetic", "kind_of_order_is_decided_in_this_method": false}, "notes_on_the_results": {"notes": ["The remaining notes are on the crystal's structure and ground state.", "The magnetic order is undecided, since the lowest states are too close to rank with confidence."]}, "run_times": {"this_property": ["Our DFT code, r²SCAN single point with Bader charges (40 atoms, 4×4×4 k-mesh, spin-polarised): 7.2 min on 16 vCPUs (AMD EPYC)."]}}